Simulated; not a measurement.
{"series": "Diffusion of the host's own atoms along interfaces of Ir (fcc)", "what_changes": "the liner or cap", "about": "These values are gathered from the members' own records, and the series may have further members that aren't given here. A pair of members is compared in the methods that have both. The methods disagree on it if two put it in opposite orders, each by more than any stated margin, and it's otherwise too close to tell if one is within that margin. Signs are counted likewise. A percentage is null where the mean size is within the margin. Agreement between methods doesn't show that they're right.", "quantities": [{"quantity": "activation energy in the easiest direction, in eV", "methods_and_checks": [{"for": ["coherent interface of Ir(111) with Ru(0001)", "coincidence interface of Ir(111) with Al-terminated α-Al2O3(0001)", "coincidence interface of Ir(111) with N-terminated TiN(111)", "coincidence interface of Ir(111) with N-terminated WC-type TaN(0001)", "coincidence interface of Ir(111) with N-terminated wurtzite AlN(000-1)", "coincidence interface of Ir(111) with O-terminated α-quartz SiO2(0001)", "coincidence interface of Ir(111) with Si-terminated 3C-SiC(111)", "coincidence interface of Ir(111) with Ta-terminated WC-type TaN(0001)", "coincidence interface of Ir(111) with Ti-terminated TiN(111)", "coincidence interface of Ir(111) with TiN(001)", "coincidence interface of Ir(111) with bcc Ta(110)", "coincidence interface of Ir(111) with β-Si3N4(0001)"], "about": "r²SCAN forms and saddles in the DFT code, from a learned potential's search, with the other methods as single points on those structures, scaled to their own lattices. They're at 0 K, with one defect in a small periodic cell. Each activation energy counts from the lowest state in its own cell, so an interface that binds the mover can have a higher one than the crystal and still carry more. H, B, C, N and O were made to travel only as interstitials. Guests weren't tried inside the liner or cap. This sort missed its lab check, of activation energies along wires' interfaces. Differences between liners or caps were off by 0.39 eV, or 128% of their measured size. Real liners and caps are often amorphous, and ours are crystals."}, {"for": ["coincidence interface of Ir(111) with hcp Co(0001)"], "about": "Each activation energy counts from the lowest state in its own cell, so an interface that binds the mover can have a higher one than the crystal and still carry more. H, B, C, N and O were made to travel only as interstitials. Guests weren't tried inside the liner or cap. This sort missed its lab check, of activation energies along wires' interfaces. Differences between liners or caps were off by 0.39 eV, or 128% of their measured size. Real liners and caps are often amorphous, and ours are crystals."}, {"for": ["coincidence interface of Ir(111) with two sheets of graphene"], "about": "r²SCAN+rVV10 forms and saddles in the DFT code, from a learned potential's search, with the other methods as single points on those structures, scaled to their own lattices. They're at 0 K, with one defect in a small periodic cell. Each activation energy counts from the lowest state in its own cell, so an interface that binds the mover can have a higher one than the crystal and still carry more. H, B, C, N and O were made to travel only as interstitials. Guests weren't tried inside the liner or cap. This sort missed its lab check, of activation energies along wires' interfaces. Differences between liners or caps were off by 0.39 eV, or 128% of their measured size. Real liners and caps are often amorphous, and ours are crystals."}], "members": [{"member": "coherent interface of Ir(111) with Ru(0001)", "note": "For the Ir interstitial, at the interface: the host can rebuild around it into a structure that is 0.57 eV lower in r²SCAN, at the relaxations' settings. That was set aside, so its forms here are only metastable, and a route through rebuilt ones might have a lower top.", "r²SCAN": 4.28, "PBEsol": 4.66, "RPBE": 4.02}, {"member": "coincidence interface of Ir(111) with Al-terminated α-Al2O3(0001)", "r²SCAN": 3.29, "PBEsol": 3.73, "RPBE": 3.1}, {"member": "coincidence interface of Ir(111) with N-terminated TiN(111)", "r²SCAN": 1.77, "RPBE": 1.76}, {"member": "coincidence interface of Ir(111) with N-terminated WC-type TaN(0001)", "r²SCAN": 2.13, "PBEsol": 2.31, "RPBE": 2.07}, {"member": "coincidence interface of Ir(111) with N-terminated wurtzite AlN(000-1)", "r²SCAN": 2.93, "PBEsol": 2.81, "RPBE": 2.84}, {"member": "coincidence interface of Ir(111) with O-terminated α-quartz SiO2(0001)", "note": "For the Ir vacancy, at the interface: the host can rebuild around it into a structure that is 0.17 eV lower in r²SCAN, at the relaxations' settings. That was set aside, so its forms here are only metastable, and a route through rebuilt ones might have a lower top. For the Ir interstitial, at the interface: the host can rebuild around it into a structure that is 0.06 eV lower in r²SCAN, at the relaxations' settings. That was set aside, so its forms here are only metastable, and a route through rebuilt ones might have a lower top.", "r²SCAN": 2.43, "PBEsol": 2.68, "RPBE": 2.14}, {"member": "coincidence interface of Ir(111) with Si-terminated 3C-SiC(111)", "r²SCAN": 3.79, "PBEsol": 3.97, "RPBE": 3.55}, {"member": "coincidence interface of Ir(111) with Ta-terminated WC-type TaN(0001)", "r²SCAN": 3.0, "PBEsol": 3.31, "RPBE": 2.8}, {"member": "coincidence interface of Ir(111) with Ti-terminated TiN(111)", "note": "For the Ir vacancy, at the interface: the host can rebuild around it into a structure that is 0.97 eV lower in r²SCAN, at the relaxations' settings. That was set aside, so its forms here are only metastable, and a route through rebuilt ones might have a lower top.", "r²SCAN": 3.52, "PBEsol": 3.83, "RPBE": 3.3}, {"member": "coincidence interface of Ir(111) with TiN(001)", "r²SCAN": 2.83, "PBEsol": 2.77, "RPBE": 2.55}, {"member": "coincidence interface of Ir(111) with bcc Ta(110)", "note": "For the Ir vacancy, at the interface: at its highest point along [-101] the two sides have sheared by 0.4 Å, which one defect couldn't do to a wide interface, so that barrier may depend on the cell's width. For the Ir vacancy, at the interface: the host can rebuild around it into a structure that is 1.18 eV lower in r²SCAN, at the relaxations' settings. That was set aside, so its forms here are only metastable, and a route through rebuilt ones might have a lower top. For the Ir interstitial, at the interface: at its highest point in either direction the two sides have sheared by 0.4 Å, which one defect couldn't do to a wide interface, so that barrier may depend on the cell's width. For the Ir interstitial, at the interface: the host can rebuild around it into a structure that is 3.23 eV lower in r²SCAN, at the relaxations' settings. That was set aside, so its forms here are only metastable, and a route through rebuilt ones might have a lower top. For the Ir interstitial, at the interface: it probably lies lower just beyond the searched zone, so it may not stay at the interface.", "r²SCAN": 2.91, "PBEsol": 3.19, "RPBE": 2.72}, {"member": "coincidence interface of Ir(111) with hcp Co(0001)"}, {"member": "coincidence interface of Ir(111) with two sheets of graphene", "r²SCAN+rVV10": 2.0, "rev-vdW-DF2": 1.84, "RPBE+D4": 2.32}, {"member": "coincidence interface of Ir(111) with β-Si3N4(0001)", "r²SCAN": 2.73, "PBEsol": 3.0, "RPBE": 2.46}]}, {"quantity": "activation energy in the easiest direction less the perfect crystal's, in eV"}]}